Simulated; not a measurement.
{"title": "Ordered monolayers of R–OH (R = 1H,1H,2H,2H-perfluorodecyl) on bare Al(111)", "method": "Plane-wave PAW DFT in VASP 6.6.1, at 0 K with no vibrations. rev-vdW-DF2 relaxed the structures, and r²SCAN+rVV10, optB88-vdW and BEEF-vdW are single points on those. The three vdW-DFs use VASP's recommended PAW datasets at 500 eV, and r²SCAN+rVV10 harder ones at 600 eV. The single points have real-space projectors, a dipole correction and on a metal a finer mesh of k-points than the relaxations. Smearing is Gaussian, of 0.15 eV on a metal and otherwise 0.03, and energies are extrapolated to none. At each density, rigid molecules with extended chains were packed from random starts, the learned potential PET-MAD-S with D3 relaxed and varied the best of those, and DFT relaxed the lowest few. The free molecule is the lowest of up to four conformers, with its chain extended.", "known_errors": "This kind of calculation missed our marks against measured monolayers, each of which was compared at its measured density, or else at the one with the lowest energy per molecule. For 33 layers the change of work function was off by 0.5 to 0.6 eV (69 to 87%, by the functional), mostly too negative, which is about as poor as guessing one value. Only 8 of those were measured from a clean face, and there rev-vdW-DF2 was off by 0.4 eV (56%). The tilts of 22 were off by 23° (109%), mostly too large. The thicknesses of 13 were off by 18%, and the densities of 18 by 19%, both mostly too small. The energies are unchecked. A second, harder search of 55 random layers found a packing over 0.1 eV lower for 3 of them, by up to 0.3 eV (16%). It moved their changes of work function, which depend strongly on the packing, by about 0.14 eV (12%) on average, and by up to 1.6 eV. Finer k-points moved 16 layers' energies by at most 0.02 eV (0.3% on average). The layer is a perfect crystal with at most three molecules in its cell, on a flat face. So small a cell can space the heads unevenly, which overstates a layer's crowding. A real layer has disordered chains, domains and pinholes, and may rebuild the face, as thiolates do on Cu, Ag and Au by binding adatoms. The search started from the stated form of the head, with acidic protons free to move, so another form may be lower. No barrier to forming the layer, or to its falling apart, was calculated. The energies leave out the entropy that a gas loses on binding, and any solvent, so they don't by themselves say which density forms. ", "face": {"name": "bare Al(111)", "made": "The slab was cut from the bulk crystal, with 4 atomic layers. The lowest 2 are held at the bulk's places. It keeps the lattice constants of r²SCAN+rVV10, and was relaxed again in each layer's own cell.", "known_error": "This slab is thin: in single points with six more planes, three layers bound 0.05 to 0.14 eV (3 to 4%) more weakly, and their changes of work function were up to 0.1 eV (8%) more negative."}, "molecule": {"formula": "C₁₀H₅F₁₇O", "smiles": "OCCC(F)(F)C(F)(F)C(F)(F)C(F)(F)C(F)(F)C(F)(F)C(F)(F)C(F)(F)F", "R": "1H,1H,2H,2H-perfluorodecyl"}, "equation": "R–OH → RO* + ½ H₂", "notation": "* marks what is on the face, and a negative energy is downhill from the clean face and the gas. A tilt is from the face's normal, and the thickness runs from the clean face's highest atom to each molecule's highest, both other than H, and is averaged over the cell's molecules. The change of work function is that of the vacuum level over the face, against that under the slab.", "layers": [{"molecules_per_nm²": 3.63, "area_per_molecule_Å²": 27.6, "molecules_in_the_cell": 1, "k_points": "8×8", "energy_of_the_equation_per_molecule_eV": {"rev-vdW-DF2": -1.69, "r²SCAN+rVV10": -1.85, "optB88-vdW": -2.23, "BEEF-vdW": -1.71}, "energy_per_area_in_rev-vdW-DF2_eV_per_nm²": -6.1, "change_of_work_function_eV": {"rev-vdW-DF2": 0.12, "r²SCAN+rVV10": 0.02, "optB88-vdW": 0.15, "BEEF-vdW": 0.18}, "work_function_of_the_clean_slab_eV": {"rev-vdW-DF2": 4.27, "r²SCAN+rVV10": 4.17, "optB88-vdW": 4.23, "BEEF-vdW": 4.28}, "tilt_of_each_tail_degrees": [22], "thickness_Å": 14.2, "gauche_bonds_within_the_cell's_tails": 0, "each_molecule's_bonds_to_the_face_Å": ["O–Al 2.05, O–Al 2.05, O–Al 2.11"], "packings_relaxed_with_the_potential": 56, "DFT's_other_packings_above_it_eV_per_molecule": [0.01, 0.15]}, {"molecules_per_nm²": 2.9, "area_per_molecule_Å²": 34.4, "molecules_in_the_cell": 1, "k_points": "6×9", "energy_of_the_equation_per_molecule_eV": {"rev-vdW-DF2": -1.72, "r²SCAN+rVV10": -1.77, "optB88-vdW": -2.3, "BEEF-vdW": -1.69}, "energy_per_area_in_rev-vdW-DF2_eV_per_nm²": -5.0, "change_of_work_function_eV": {"rev-vdW-DF2": -0.67, "r²SCAN+rVV10": -0.73, "optB88-vdW": -0.64, "BEEF-vdW": -0.61}, "work_function_of_the_clean_slab_eV": {"rev-vdW-DF2": 4.24, "r²SCAN+rVV10": 4.13, "optB88-vdW": 4.2, "BEEF-vdW": 4.26}, "tilt_of_each_tail_degrees": [47], "thickness_Å": 11.9, "gauche_bonds_within_the_cell's_tails": 0, "each_molecule's_bonds_to_the_face_Å": ["O–Al 1.96, O–Al 1.98"], "packings_relaxed_with_the_potential": 73, "DFT's_other_packings_above_it_eV_per_molecule": [0.01, 0.1]}, {"molecules_per_nm²": 2.42, "area_per_molecule_Å²": 41.3, "molecules_in_the_cell": 1, "k_points": "6×8", "energy_of_the_equation_per_molecule_eV": {"rev-vdW-DF2": -1.82, "r²SCAN+rVV10": -1.94, "optB88-vdW": -2.36, "BEEF-vdW": -1.83}, "energy_per_area_in_rev-vdW-DF2_eV_per_nm²": -4.4, "change_of_work_function_eV": {"rev-vdW-DF2": -0.5, "r²SCAN+rVV10": -0.56, "optB88-vdW": -0.49, "BEEF-vdW": -0.45}, "work_function_of_the_clean_slab_eV": {"rev-vdW-DF2": 4.27, "r²SCAN+rVV10": 4.16, "optB88-vdW": 4.21, "BEEF-vdW": 4.27}, "tilt_of_each_tail_degrees": [56], "thickness_Å": 10.5, "gauche_bonds_within_the_cell's_tails": 0, "each_molecule's_bonds_to_the_face_Å": ["O–Al 1.94, O–Al 1.96"], "packings_relaxed_with_the_potential": 78, "DFT's_other_packings_above_it_eV_per_molecule": [0.0]}], "between_the_densities": {"molecules_per_nm²_with_the_lowest_energy_per_molecule": {"rev-vdW-DF2": 2.42, "r²SCAN+rVV10": 2.42, "optB88-vdW": 2.42, "BEEF-vdW": 2.42}, "one_density_is_within_0.05_eV_of_the_lowest_in_every_method": true, "energy_of_each_added_molecule_eV": {"from 2.42 to 2.90 per nm²": {"rev-vdW-DF2": -1.2, "r²SCAN+rVV10": -0.9, "optB88-vdW": -2.0, "BEEF-vdW": -1.0}, "from 2.90 to 3.63 per nm²": {"rev-vdW-DF2": -1.6, "r²SCAN+rVV10": -2.2, "optB88-vdW": -2.0, "BEEF-vdW": -1.8}}, "note": "An added molecule's energy is a small difference between two layers, which magnifies their errors several times."}, "structure_of_one_layer": {"molecules_per_nm²": 3.63, "cell_Å": [[2.82, 4.885, 0.0], [-2.82, 4.885, 0.0], [0.0, 0.0, 42.0]], "atoms_Å": ["Al -1.41 4.07 1.00 held", "Al 0.00 3.26 3.30 held", "Al 1.40 2.45 5.72", "Al -0.00 6.51 8.01", "Al 0.00 1.63 1.00 held", "Al -1.41 5.70 3.30 held", "Al -0.00 4.88 5.71", "Al 1.48 4.10 8.10", "Al 0.00 6.51 1.00 held", "Al 1.41 5.70 3.30 held", "Al -0.00 -0.00 5.63", "Al -1.45 4.10 8.08", "Al 1.41 4.07 1.00 held", "Al 0.00 8.14 3.30 held", "Al -1.40 2.45 5.72", "Al -0.00 1.57 8.09", "O -0.04 3.23 9.29", "C -0.20 3.12 10.74", "C 0.24 4.41 11.43", "C -0.37 4.48 12.82", "F -0.10 3.32 13.51", "F -1.75 4.60 12.72", "C 0.15 5.69 13.65", "F -0.18 6.83 12.96", "F 1.51 5.60 13.71", "C -0.41 5.81 15.11", "F -1.75 6.02 15.04", "F -0.16 4.63 15.75", "C 0.21 6.95 15.99", "F 1.54 6.70 16.14", "F 0.06 8.14 15.33", "C -0.47 7.09 17.43", "F -1.27 8.19 17.43", "F -1.26 6.00 17.68", "C 0.56 7.22 18.60", "F 1.26 6.05 18.68", "F 1.42 8.24 18.29", "C -0.06 7.51 20.00", "F -1.04 6.59 20.27", "F -0.61 8.75 19.99", "C 0.95 7.46 21.19", "F 0.31 7.87 22.31", "F 1.42 6.21 21.40", "F 2.00 8.29 20.97", "H -1.27 2.90 10.93", "H 0.39 2.25 11.08", "H -0.11 5.28 10.86", "H 1.33 4.46 11.50"]}, "run_times": ["rev-vdW-DF2 relaxation of a molecule in VASP, with the learned potential PET-MAD-S choosing the steps, 2 runs (33 atoms): 599 to 876 s each on 32 vCPUs (AMD EPYC).", "single points of a molecule in VASP, in rev-vdW-DF2, optB88-vdW, BEEF-vdW (33 atoms): 692 s on 32 vCPUs (AMD EPYC).", "single points of a molecule in VASP, in r²SCAN+rVV10 (33 atoms): 335 s on 32 vCPUs (AMD EPYC).", "rev-vdW-DF2 relaxation of a molecule in VASP, with the learned potential PET-MAD-S choosing the steps (2 atoms): 160 s on 8 vCPUs (AMD EPYC).", "single points of a molecule in VASP, in rev-vdW-DF2, optB88-vdW, BEEF-vdW (2 atoms): 206 s on 8 vCPUs (AMD EPYC).", "single points of a molecule in VASP, in r²SCAN+rVV10 (2 atoms): 183 s on 8 vCPUs (AMD EPYC).", "search over packings with the learned potential PET-MAD-S and D3, 3 runs (48 to 56 atoms): 261 to 355 s each on 16 vCPUs (AMD EPYC).", "rev-vdW-DF2 relaxation in VASP, with the learned potential PET-MAD-S choosing the steps, 11 runs (16 to 48 atoms): 446 to 1,635 s each on 16 vCPUs (AMD EPYC, Intel Xeon).", "single points in VASP, in rev-vdW-DF2, optB88-vdW, BEEF-vdW, 7 runs (16 to 48 atoms): 544 to 1,649 s each on 16 vCPUs (AMD EPYC, Intel Xeon).", "single points in VASP, in r²SCAN+rVV10, 6 runs (16 to 56 atoms): 755 to 1,954 s each on 32 vCPUs (AMD EPYC, Intel Xeon).", "single points in VASP, in rev-vdW-DF2, with spin (48 atoms): 771 s on 16 vCPUs (AMD EPYC).", "rev-vdW-DF2 relaxation in VASP, with the learned potential PET-MAD-S choosing the steps, 6 runs (52 to 56 atoms): 846 to 3,205 s each on 32 vCPUs (AMD EPYC, Intel Xeon).", "single points in VASP, in rev-vdW-DF2, optB88-vdW, BEEF-vdW, 3 runs (52 to 56 atoms): 1,423 to 1,629 s each on 32 vCPUs (AMD EPYC, Intel Xeon).", "single points in VASP, in rev-vdW-DF2, with spin, 2 runs (52 to 56 atoms): 417 to 681 s each on 32 vCPUs (AMD EPYC)."]}